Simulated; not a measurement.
{"formula": "Cu10Al7", "space_group": "C2/m", "property": "Bader charges", "method": {"name": "r²SCAN, with Bader's analysis of the density", "program": "our DFT code", "known_error": "In our tests on over 100 crystals, our DFT code's and VASP's mean charges of an element differed by 0.01 e in the median, and by about 0.3 e at most, in perchlorates, where our DFT code's match a calculation with all the electrons."}, "notes": ["Sites are numbered by element in the order of the structure's list, and are given only where an element's atoms differ by 0.05 e or more.", "A Bader charge is not an oxidation state: in a salt it's usually smaller, and in an alloy it also counts how the atoms share the space.", "Our own script averages the atoms' charges, and gives any maximum of the density on a bond between two like atoms of a non-metal or metalloid to those atoms.", "Electrons between the atoms, as in an electride, count as an atom's unless the density has a maximum there."], "structure": {"cell": {"a": 12.944, "b": 11.011, "c": 6.341, "beta": 91.37}, "sites": [["Cu", "4e", 0.25, 0.25, 0], ["Cu", "4h", 0, 0.119, 0.5], ["Cu", "4i", 0.0571, 0, 0.1737], ["Cu", "4i", 0.3521, 0, 0.391], ["Cu", "8j", 0.0919, 0.3808, 0.9295], ["Cu", "8j", 0.1082, 0.1169, 0.8499], ["Cu", "8j", 0.2031, 0.3848, 0.284], ["Al", "4i", 0.166, 0, 0.4982], ["Al", "4i", 0.24, 0, 0.0647], ["Al", "4i", 0.464, 0, 0.7171], ["Al", "8j", 0.0656, 0.2291, 0.1978], ["Al", "8j", 0.1546, 0.2718, 0.6023]], "relaxed_in": "r²SCAN", "starting_structure": "a guess, made by putting other elements into another crystal's structure, and relaxing or resizing it with learned potentials"}, "values": {"mean_charges_e": {"Cu": -1.08, "Al": 1.54}, "charges_of_unlike_sites_e": {"Cu1": -0.32, "Cu2": -1.4, "Cu3": -0.94, "Cu4": -1.46, "Cu5": -1.1, "Cu6": -0.88, "Cu7": -1.35, "Al1": 1.55, "Al2": 1.6, "Al3": 1.57, "Al4": 1.54, "Al5": 1.49}, "mean_basin_volumes_Å3": {"Cu": 16.5, "Al": 8.7}}, "ground_state": {"method": "r²SCAN", "program": "our DFT code", "energy_above_hull_meV_per_atom": 4, "magnetic_order": "none"}, "run_times": {"this_property": ["Our DFT code, r²SCAN single point with Bader charges (34 atoms, 192 k-points): 85 s on 16 vCPUs (Intel Xeon)."]}}